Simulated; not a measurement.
{"series": "Adsorption of SiCl4 on α-Al₂O₃(0001), beyond DFT", "what_changes": "how the surface is ended", "about": "These values are gathered from the members' own records, and the series may have further members that aren't given here. A pair of members is compared in the methods that have both. The methods disagree on it if two put it in opposite orders, each by more than any stated margin, and it's otherwise too close to tell if one is within that margin. Signs are counted likewise. A percentage is null where the mean size is within the margin. Agreement between methods doesn't show that they're right.", "quantities": [{"quantity": "adsorption energy, in eV", "methods_and_checks": ["Plane-wave PAW DFT, with one adsorbate in a periodic slab's cell. A learned potential proposed the poses, r²SCAN+rVV10 relaxed the best, and the other functionals took its lowest structure, which they relaxed again on metals and left as it was elsewhere, so another form may be lower in them. Each value is for the lowest structure found in which the adsorbate stays whole, counted from the clean slab and the free adsorbate, and is negative for binding. A member that reacted in every start, or in effect in its lowest structure, is missing. Reactions weren't searched for and no barrier was calculated, so a member with no remark on a lower product may be only metastable too. Members can also differ in their cell, as each one's coverage shows, and unlike surfaces in their slab's thickness and in how fully they're ended. The methods beyond DFT are single points on r²SCAN+rVV10's structures. The RPA takes the whole slab and PBEsol's orbitals, and rSE adds renormalised single excitations. A CCSD(T)-corrected value is RPA+rSE's on the slab, or failing that r²SCAN+rVV10's, plus CCSD(T)'s difference from it on a capped cluster."], "members": [{"member": "bare α-Al₂O₃(0001)", "note": "0.7 per nm²; Cl bonded to the surface's Al at 2.48 Å; the search also met a lower product of a reaction, at -2.23 eV in r²SCAN+rVV10; in r²SCAN+rVV10 its class is unchecked against measurements; in RPA+rSE its class is unchecked against measurements", "RPA+rSE": -0.66, "RPA": -0.49, "r²SCAN+rVV10": -0.71, "rev-vdW-DF2": -0.61, "RPBE-D3": -0.64, "HSE06-D3": -0.9, "ωB97M-V": -0.74}, {"member": "fluorinated α-Al₂O₃(0001), with 15.3 bridging F per nm²", "note": "0.7 per nm²; no bond to the surface; in r²SCAN+rVV10 its class is unchecked against measurements; in RPA+rSE its class is unchecked against measurements", "RPA+rSE": -0.27, "RPA": -0.22, "r²SCAN+rVV10": -0.33, "rev-vdW-DF2": -0.28, "RPBE-D3": -0.34, "HSE06-D3": -0.45, "ωB97M-V": -0.36}, {"member": "hydroxylated α-Al₂O₃(0001), with 15.3 bridging OH per nm²", "note": "0.7 per nm²; hydrogen-bonded; in r²SCAN+rVV10 its class is unchecked against measurements; in RPA+rSE its class is unchecked against measurements", "RPA+rSE": -0.41, "RPA": -0.3, "r²SCAN+rVV10": -0.45, "rev-vdW-DF2": -0.4, "RPBE-D3": -0.48, "HSE06-D3": -0.58, "ωB97M-V": -0.49}], "agreement": {"margin": 0.05, "all methods": {"on_each_member's_sign": {"agree": 3, "disagree": 0}, "on_each_pair's_order": {"agree": 3, "disagree": 0}}, "RPA against RPA+rSE": {"on_each_member's_sign": {"agree": 3, "disagree": 0}, "on_each_pair's_order": {"agree": 3, "disagree": 0}, "mean_difference": 0.11, "mean_absolute_difference_as_percent_of_the_mean_size": 24.6, "mean_absolute_difference_in_changes_between_members_as_percent_of_their_mean_size": 30.8}, "r²SCAN+rVV10 against RPA+rSE": {"on_each_member's_sign": {"agree": 3, "disagree": 0}, "on_each_pair's_order": {"agree": 3, "disagree": 0}, "mean_difference": -0.05, "mean_absolute_difference_as_percent_of_the_mean_size": 11.2, "mean_absolute_difference_in_changes_between_members_as_percent_of_their_mean_size": 5.1}, "rev-vdW-DF2 against RPA+rSE": {"on_each_member's_sign": {"agree": 3, "disagree": 0}, "on_each_pair's_order": {"agree": 3, "disagree": 0}, "mean_difference": 0.0167, "mean_absolute_difference_as_percent_of_the_mean_size": 5.2, "mean_absolute_difference_in_changes_between_members_as_percent_of_their_mean_size": 15.4}, "RPBE-D3 against RPA+rSE": {"on_each_member's_sign": {"agree": 3, "disagree": 0}, "on_each_pair's_order": {"agree": 3, "disagree": 0}, "mean_difference": -0.04, "mean_absolute_difference_as_percent_of_the_mean_size": 11.9, "mean_absolute_difference_in_changes_between_members_as_percent_of_their_mean_size": 23.1}, "HSE06-D3 against RPA+rSE": {"on_each_member's_sign": {"agree": 3, "disagree": 0}, "on_each_pair's_order": {"agree": 3, "disagree": 0}, "mean_difference": -0.197, "mean_absolute_difference_as_percent_of_the_mean_size": 44.0, "mean_absolute_difference_in_changes_between_members_as_percent_of_their_mean_size": 17.9}, "ωB97M-V against RPA+rSE": {"on_each_member's_sign": {"agree": 3, "disagree": 0}, "on_each_pair's_order": {"agree": 3, "disagree": 0}, "mean_difference": -0.0833, "mean_absolute_difference_as_percent_of_the_mean_size": 18.7, "mean_absolute_difference_in_changes_between_members_as_percent_of_their_mean_size": 2.6}}}]}